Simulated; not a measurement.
{"property": "ideal shear strength", "host": "ZnTe", "host_structure": "zinc-blende", "load": "shear on (1 1 1) along [1 -1 0]", "series": ["Ideal strengths of zinc-blende ZnTe", "The ideal strength of zinc-blende crystals in shear on (1 1 1) along [1 -1 0]"], "definition": "The crystal's (1 1 1) planes, whose normal is z, are sheared evenly towards [1 -1 0], which is x, with its atoms and the other five stresses relaxed. The ideal strength is the first peak of the true stress against the engineering strain, along a path that keeps the cell's periodicity and the symmetry that the load leaves. It is an upper bound for a crystal with no defects, and real ones usually fail far below it.", "method": "r²SCAN, PBEsol and RPBE each relaxed the crystal and followed its own path, in VASP 6.6.1 (a patched build), in a cell of 2 atoms with 4,096 k-points and Gaussian smearing of 0.1 eV. All values are from plane waves to 600 eV and the PAW datasets Zn_GW and Te (but Te_GW in HSE06). Stresses were corrected for the basis's Pulay stress. An optimiser of ours relaxed whatever the load's symmetry leaves free, until what was left should change the stress by about 1% or 0.02 GPa, though a point, even the peak, can be some 6% high where the crystal is about to give way. The highest point was then nudged, within that symmetry, and relaxed again more tightly. A fall of under 2% or 0.03 GPa isn't counted as a peak. The peak is the highest calculated point, so its strain can be off by half a step, and its stress can be about 2% low. HSE06 is a single point at r²SCAN's peak, on 125 k-points. Its stress is the slope of its energy along that path, with r²SCAN's change to the finer mesh added, so it only estimates its own peak. The runs had no spin, and at the highest stress a start from parallel moments found no lower state. r²SCAN's path was tested near its highest stress, and further back if it was unstable there. The test took the phonons by finite displacements (Phonopy), at the 16 wavevectors of a supercell of 32 atoms with 48 k-points, and long waves in every direction from the elastic constants under that stress. It misses instabilities at other wavevectors, and any that has healed by that strain. Wavevectors are in the conventional cell's reciprocal vectors. Gaps are those on the k-mesh. There is no spin–orbit coupling, zero-point motion or temperature.", "known_errors": "On the cases calculated so far, the main method missed its check against published measurements, most of them taken from abstracts or at second hand: a crystal's lowest limit in shear differed from the stress at an indenter's first pop-in by 38% (1.9 GPa) at the median of 22 crystals, and was the higher in 12, and the order was right in 83% of the pairs whose measurements differ by over 30%. In a sample of cases, a finer k-mesh with less smearing moved most peaks by under 1%, but several metals' by up to 7%. Where a curve pauses, the mesh can also decide whether that pause counts as the first peak, and so change the value severalfold. Single points in a second code, our DFT code, on the same structures gave most peak stresses within 2%, and all over 1 GPa within 6%. Where PBEsol's peak was estimated in the same way as HSE06's, as a test, it missed that functional's own by 1% at the median, but by over 10% in a few cases.", "doubts": ["Some of these results are doubtful; see the notes after them."], "peak_stress_GPa": {"r2SCAN": 4.25, "PBEsol": 3.72, "RPBE": 3.72, "HSE06": 4.23}, "agreement": "The methods span 0.53 GPa, or 13% of their mean size.", "strain_at_the_peak_percent": {"r2SCAN": 42.0, "PBEsol": 35.0, "RPBE": 38.5}, "how_the_path_ends": {"r2SCAN, PBEsol and RPBE": "The stress passes through a smooth peak."}, "earlier_instability": "In r²SCAN no tested phonon or long wave is clearly unstable at a strain of 35.0%, where the stress is 97% of its highest.", "peak_stress_over_modulus_under_this_load_r2SCAN": 0.212, "unstrained_crystal": {"space_group": "F-43m (216)", "conventional_cell_to_which_the_indices_refer": {"r2SCAN": {"a_ang": 6.116}, "PBEsol": {"a_ang": 6.069}, "RPBE": {"a_ang": 6.266}}, "modulus_under_this_load_from_the_elastic_constants_r2SCAN_GPa": 20.1, "the_same_from_a_parabola_through_the_path's_first_three_points_r2SCAN_GPa": 19.7, "structure_r2SCAN": {"cell_ang": [[-2.162, -1.248, 3.531], [2.162, -1.248, 3.531], [0.0, 2.497, 3.531]], "atoms_ang": ["Zn 0.000 0.000 0.000", "Te 0.000 0.000 2.648"]}}, "path_r2SCAN": {"columns": ["strain_percent", "stress_GPa", "energy_meV_per_atom", "volume_change_percent", "strain_along_z_percent", "the_Zn–Te_bond_that_stretches_most_ang", "gap_eV"], "rows": ["0.0 | 0.0 | 0.0 | 0.0 | 0.0 | 2.648 | 1.78", "1.4 | 0.28 | 0.4 | 0.0 | 0.0 | 2.648 | 1.74", "3.5 | 0.69 | 2.2 | 0.0 | 0.0 | 2.65 | 1.7", "7.0 | 1.35 | 8.6 | -0.1 | 0.0 | 2.654 | 1.61", "10.5 | 1.95 | 19.1 | -0.2 | 0.1 | 2.66 | 1.52", "14.0 | 2.48 | 33.3 | -0.4 | 0.2 | 2.669 | 1.45", "17.5 | 2.94 | 50.8 | -0.7 | 0.1 | 2.679 | 1.28", "21.0 | 3.3 | 71.2 | -1.0 | 0.1 | 2.692 | 1.09", "24.5 | 3.59 | 93.9 | -1.5 | -0.1 | 2.707 | 0.88", "28.0 | 3.81 | 118.4 | -2.1 | -0.3 | 2.723 | 0.69", "31.5 | 4.0 | 144.3 | -2.7 | -0.6 | 2.741 | 0.5", "35.0 | 4.14 | 171.2 | -3.4 | -0.9 | 2.761 | 0.32", "38.5 | 4.23 | 198.6 | -4.2 | -1.2 | 2.784 | 0.17", "42.0 | 4.25 | 226.0 | -5.0 | -1.5 | 2.811 | 0.0", "45.5 | 4.11 | 252.4 | -5.7 | -1.7 | 2.848 | 0.0"]}, "tests_of_stability_r2SCAN": {"columns": ["strain_percent", "lowest_phonon", "stiffness_of_the_softest_long_wave_GPa"], "rows": ["35.0 | 1.12 THz at q = (0, 0.5, 0.5) | 2.5"]}, "path_PBEsol_strain_percent_and_stress_GPa": "0.0 0.0; 1.4 0.26; 3.5 0.66; 7.0 1.29; 10.5 1.87; 14.0 2.37; 17.5 2.79; 21.0 3.12; 24.5 3.37; 28.0 3.54; 31.5 3.67; 35.0 3.72; 38.5 3.66; 42.0 3.43", "path_RPBE_strain_percent_and_stress_GPa": "0.0 0.0; 1.4 0.24; 3.5 0.59; 7.0 1.17; 10.5 1.7; 14.0 2.17; 17.5 2.58; 21.0 2.92; 24.5 3.19; 28.0 3.4; 31.5 3.55; 35.0 3.66; 38.5 3.72; 42.0 3.65", "at_the_highest_stress_r2SCAN": {"space_group": "P1 (1)", "stresses_xx_yy_zz_yz_xz_xy_GPa_tension_positive": [0.0, -0.01, -0.01, 0.0, 4.25, 0.0], "bonds_in_the_cell_with_their_lengths_unstrained_and_here_ang": ["1 Zn–Te: 2.65 to 2.81", "1 Zn–Te: 2.65 to 2.77", "1 Zn–Te: 2.65 to 2.63", "1 Zn–Te: 2.65 to 2.62"], "structure": {"cell_ang": [[-0.687, -1.911, 3.479], [3.393, -1.911, 3.479], [1.743, 1.919, 3.479]], "atoms_ang": ["Zn -0.070 -0.007 0.067", "Te 1.182 -0.469 2.542"]}}, "gaps_there_on_HSE06's_mesh_eV": {"HSE06": 0.54, "r2SCAN": 0.19}, "notes_on_the_results": {"doubts": ["The peak is far out, so a distortion that the path forbids may well set in much earlier."]}, "run_times": ["r²SCAN relaxation of the crystal, in VASP (2 atoms): 253 s on 16 vCPUs (AMD EPYC).", "r²SCAN relaxations along the path, in VASP, 7 runs (2 atoms): 1,216 to 1,656 s each on 16 vCPUs (AMD EPYC, Intel Xeon).", "r²SCAN single point at the peak, and a trial of moments, in VASP (2 atoms): 1,180 s on 16 vCPUs (Intel Xeon).", "HSE06 single point at the peak, in VASP (2 atoms): 513 s on 32 vCPUs (AMD EPYC).", "r²SCAN single point at the peak, in VASP (2 atoms): 43 s on 16 vCPUs (AMD EPYC).", "r²SCAN phonons and stiffness of the unstrained crystal, in VASP (32 atoms): 2,783 s on 32 vCPUs (Intel Xeon).", "r²SCAN phonons and stiffness of the strained crystal, in VASP (32 atoms): 14,130 s on 32 vCPUs (AMD EPYC).", "PBEsol relaxation of the crystal, in VASP (2 atoms): 38 s on 16 vCPUs (AMD EPYC).", "PBEsol relaxations along the path, in VASP, 2 runs (2 atoms): 806 to 1,222 s each on 16 vCPUs (AMD EPYC).", "RPBE relaxation of the crystal, in VASP (2 atoms): 32 s on 16 vCPUs (AMD EPYC).", "RPBE relaxations along the path, in VASP, 4 runs (2 atoms): 507 to 1,793 s each on 16 vCPUs (AMD EPYC)."]}